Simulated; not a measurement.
{"series": "Reactions of WBr5 in the gas: exchange at W–Br", "what_changes": "the other molecule", "about": "These values are gathered from the members' own records, and the series may have further members that aren't given here. A pair of members is compared in the methods that have both. The methods disagree on it if two put it in opposite orders, each by more than any stated margin, and it's otherwise too close to tell if one is within that margin. Signs are counted likewise. A percentage is null where the mean size is within the margin. Agreement between methods doesn't show that they're right.", "quantities": [{"quantity": "the reaction's enthalpy at 298 K, in kJ/mol", "methods_and_checks": ["Single points in def2-TZVPD in PySCF, on ωB97X-D3(BJ) structures (or in a few cases ωB97X-V's) that the learned potential OrbMol-v2 proposed, with harmonic thermal terms. Each is one reaction of free molecules in the gas, which was listed by rule, and the pair may react faster in another way. Against measurements on small molecules, ωB97M-V missed three of our five marks. Its reaction enthalpies are off by 7 kJ/mol on average (8%) in 27 cases with no transition metal, which passed, and by 20 (24%) in 14 with one, which missed. Its 16 rates of abstraction are off threefold on average, which passed. Its 12 other rates are off twentyfold, and their changes between like cases by 106%, which missed. The worst are its only two of transition metals: Ti(NMe2)4 with NH3 is ten million times too slow, for no known reason, and Fe(CO)4 with H2, which changes spin, 20,000 times too fast. Its 20 activation energies are off by 7 kJ/mol (42%), which missed. In that order CCSD(T), which lacks that Ti case, is off by 6%, 16%, elevenfold, eightfold and 21%. Four more cases have no calculated rate. Nearly all the rates are of silanes and germanes, and none is of Mo, W, Ru, Rh or Ir, nor of an exchange between centres, a silylation, an addition to an oxo or a transfer of O."], "members": [{"member": "WBr5 + (CH3)2NNH2 → W(CH3N(CH3)NH)Br4 + HBr", "note": "Its own record has doubts.", "ωB97M-V": -72.4, "PW6B95-D3(BJ)": -56.0, "PBE0-D3(BJ)": -57.5, "r²SCAN-D4": -49.2}, {"member": "WBr5 + (CH3)3CNH2 → W((CH3)3CNH)Br4 + HBr", "note": "Its own record has doubts.", "ωB97M-V": -25.3, "PW6B95-D3(BJ)": -12.4, "PBE0-D3(BJ)": -15.0, "r²SCAN-D4": -10.2}, {"member": "WBr5 + Al(C2H5)3 → W(C2H5)Br4 + Al(C2H5)2Br", "note": "Its own record has doubts.", "ωB97M-V": -100.9, "PW6B95-D3(BJ)": -92.2, "PBE0-D3(BJ)": -92.6, "r²SCAN-D4": -87.5}, {"member": "WBr5 + Al(CH3)2Cl → WBr4Cl + Al(CH3)2Br", "note": "Its own record has doubts.", "ωB97M-V": 0.0, "PW6B95-D3(BJ)": 3.1, "PBE0-D3(BJ)": 1.3, "r²SCAN-D4": 0.5}, {"member": "WBr5 + Al(CH3)3 → W(CH3)Br4 + Al(CH3)2Br", "note": "Its own record has doubts.", "ωB97M-V": -77.8, "PW6B95-D3(BJ)": -66.5, "PBE0-D3(BJ)": -70.3, "r²SCAN-D4": -69.1}, {"member": "WBr5 + Al(N(CH3)2)3 → W(N(CH3)2)Br4 + Al(N(CH3)2)2Br", "note": "Its own record has doubts.", "ωB97M-V": -119.5, "PW6B95-D3(BJ)": -106.6, "PBE0-D3(BJ)": -113.0, "r²SCAN-D4": -108.2}, {"member": "WBr5 + AlCl3 → WBr4Cl + AlBrCl2", "note": "Its own record has doubts.", "ωB97M-V": 0.5, "PW6B95-D3(BJ)": 3.1, "PBE0-D3(BJ)": 1.6, "r²SCAN-D4": 1.0}, {"member": "WBr5 + AlH(CH3)2 → WHBr4 + Al(CH3)2Br", "note": "Its own record has doubts.", "ωB97M-V": -101.6, "PW6B95-D3(BJ)": -88.5, "PBE0-D3(BJ)": -94.5, "r²SCAN-D4": -93.4}, {"member": "WBr5 + AlH3 → WHBr4 + AlH2Br", "note": "Its own record has doubts.", "ωB97M-V": -91.7, "PW6B95-D3(BJ)": -79.1, "PBE0-D3(BJ)": -84.6, "r²SCAN-D4": -84.1}, {"member": "WBr5 + AlI3 → WBr4I + AlBrI2", "note": "Its own record has doubts.", "ωB97M-V": -7.6, "PW6B95-D3(BJ)": -10.3, "PBE0-D3(BJ)": -8.2, "r²SCAN-D4": -8.6}, {"member": "WBr5 + BCl3 → WBr4Cl + BBrCl2", "note": "Its own record has doubts.", "ωB97M-V": 11.0, "PW6B95-D3(BJ)": 13.9, "PBE0-D3(BJ)": 12.5, "r²SCAN-D4": 10.6}, {"member": "WBr5 + BH3 → WHBr4 + BH2Br", "note": "Its own record has doubts.", "ωB97M-V": -18.4, "PW6B95-D3(BJ)": -8.2, "PBE0-D3(BJ)": -15.0, "r²SCAN-D4": -12.1}, {"member": "WBr5 + CH3CH(CH3)OH → W(CH3CH(CH3)O)Br4 + HBr", "note": "Its own record has doubts.", "ωB97M-V": -64.4, "PW6B95-D3(BJ)": -48.6, "PBE0-D3(BJ)": -48.5, "r²SCAN-D4": -53.6}, {"member": "WBr5 + CH3CH2OH → W(CH3CH2O)Br4 + HBr", "note": "Its own record has doubts.", "ωB97M-V": -59.5, "PW6B95-D3(BJ)": -43.8, "PBE0-D3(BJ)": -43.4, "r²SCAN-D4": -49.7}, {"member": "WBr5 + CH3OH → W(CH3O)Br4 + HBr", "note": "Its own record has doubts.", "ωB97M-V": -51.4, "PW6B95-D3(BJ)": -36.0, "PBE0-D3(BJ)": -35.7, "r²SCAN-D4": -42.8}, {"member": "WBr5 + CH3SH → W(CH3S)Br4 + HBr", "note": "Its own record has doubts.", "ωB97M-V": -22.9, "PW6B95-D3(BJ)": -25.2, "PBE0-D3(BJ)": -28.0, "r²SCAN-D4": -29.4}, {"member": "WBr5 + GeH4 → WHBr4 + GeH3Br", "note": "Its own record has doubts.", "ωB97M-V": -3.5, "PW6B95-D3(BJ)": 8.4, "PBE0-D3(BJ)": 3.2, "r²SCAN-D4": 8.4}, {"member": "WBr5 + H2O2 → W(OOH)Br4 + HBr", "note": "Its own record has doubts.", "ωB97M-V": -28.2, "PW6B95-D3(BJ)": -15.8, "PBE0-D3(BJ)": -14.3, "r²SCAN-D4": -32.5}, {"member": "WBr5 + HCOOH → W(HCOO)Br4 + HBr", "note": "Its own record has doubts.", "ωB97M-V": -21.3, "PW6B95-D3(BJ)": -8.3, "PBE0-D3(BJ)": -3.7, "r²SCAN-D4": -23.5}, {"member": "WBr5 + HCl → WBr4Cl + HBr", "note": "Its own record has doubts.", "ωB97M-V": -1.4, "PW6B95-D3(BJ)": 2.1, "PBE0-D3(BJ)": 1.7, "r²SCAN-D4": -1.4}, {"member": "WBr5 + HI → WBr4I + HBr", "note": "Its own record has doubts.", "ωB97M-V": 3.3, "PW6B95-D3(BJ)": -2.1, "PBE0-D3(BJ)": -1.5, "r²SCAN-D4": 1.5}, {"member": "WBr5 + HN(CH3)2 → W(N(CH3)2)Br4 + HBr", "note": "Its own record has doubts.", "ωB97M-V": -39.7, "PW6B95-D3(BJ)": -24.9, "PBE0-D3(BJ)": -28.5, "r²SCAN-D4": -27.5}, {"member": "WBr5 + N2H4 → W(NH2NH)Br4 + HBr", "note": "Its own record has doubts.", "ωB97M-V": -56.6, "PW6B95-D3(BJ)": -42.5, "PBE0-D3(BJ)": -45.2, "r²SCAN-D4": -47.2}, {"member": "WBr5 + PH3 → W(PH2)Br4 + HBr", "note": "Its own record has doubts.", "ωB97M-V": 32.8, "PW6B95-D3(BJ)": 32.6, "PBE0-D3(BJ)": 26.4, "r²SCAN-D4": 32.1}, {"member": "WBr5 + Si2Cl6 → W(SiCl3)Br4 + SiBrCl3", "note": "Its own record has doubts.", "ωB97M-V": -17.8, "PW6B95-D3(BJ)": -7.6, "PBE0-D3(BJ)": -4.6, "r²SCAN-D4": 3.6}, {"member": "WBr5 + Si2H6 → W(SiH3)Br4 + SiH3Br", "note": "Its own record has doubts.", "ωB97M-V": -29.3, "PW6B95-D3(BJ)": -14.9, "PBE0-D3(BJ)": -14.0, "r²SCAN-D4": -5.3}, {"member": "WBr5 + Si2H6 → WHBr4 + SiH3SiH2Br", "note": "Its own record has doubts.", "ωB97M-V": -15.2, "PW6B95-D3(BJ)": -2.0, "PBE0-D3(BJ)": -8.2, "r²SCAN-D4": -3.5}, {"member": "WBr5 + SiCl4 → WBr4Cl + SiBrCl3", "note": "Its own record has doubts.", "ωB97M-V": 6.3, "PW6B95-D3(BJ)": 8.6, "PBE0-D3(BJ)": 7.1, "r²SCAN-D4": 6.6}, {"member": "WBr5 + SiH(CH3)3 → WHBr4 + SiBr(CH3)3", "note": "Its own record has doubts.", "ωB97M-V": -42.4, "PW6B95-D3(BJ)": -26.9, "PBE0-D3(BJ)": -34.5, "r²SCAN-D4": -30.7}, {"member": "WBr5 + SiH2Cl2 → W(SiHCl2)Br4 + HBr", "note": "Its own record has doubts.", "ωB97M-V": 54.7, "PW6B95-D3(BJ)": 56.3, "PBE0-D3(BJ)": 56.4, "r²SCAN-D4": 73.0}, {"member": "WBr5 + SiH2Cl2 → WBr4Cl + SiH2BrCl", "note": "Its own record has doubts.", "ωB97M-V": 4.4, "PW6B95-D3(BJ)": 7.1, "PBE0-D3(BJ)": 5.3, "r²SCAN-D4": 4.4}, {"member": "WBr5 + SiH2Cl2 → WHBr4 + SiHBrCl2", "note": "Its own record has doubts.", "ωB97M-V": -18.1, "PW6B95-D3(BJ)": -4.5, "PBE0-D3(BJ)": -11.0, "r²SCAN-D4": -8.1}, {"member": "WBr5 + SiH2I2 → WBr4I + SiH2BrI", "note": "Its own record has doubts.", "ωB97M-V": -7.9, "PW6B95-D3(BJ)": -10.8, "PBE0-D3(BJ)": -8.6, "r²SCAN-D4": -8.2}, {"member": "WBr5 + SiH3N(CH3)2 → W(N(CH3)2)Br4 + SiH3Br", "note": "Its own record has doubts.", "ωB97M-V": -76.0, "PW6B95-D3(BJ)": -64.3, "PBE0-D3(BJ)": -69.3, "r²SCAN-D4": -66.5}, {"member": "WBr5 + SiH4 → W(SiH3)Br4 + HBr", "note": "Its own record has doubts.", "ωB97M-V": 60.2, "PW6B95-D3(BJ)": 69.2, "PBE0-D3(BJ)": 62.6, "r²SCAN-D4": 76.9}, {"member": "WBr5 + SiHCl3 → W(SiCl3)Br4 + HBr", "note": "Its own record has doubts.", "ωB97M-V": 69.6, "PW6B95-D3(BJ)": 73.0, "PBE0-D3(BJ)": 69.0, "r²SCAN-D4": 85.0}, {"member": "WBr5 + TiCl4 → WBr4Cl + TiBrCl3", "note": "Its own record has doubts.", "ωB97M-V": -0.1, "PW6B95-D3(BJ)": 0.8, "PBE0-D3(BJ)": 0.4, "r²SCAN-D4": -1.3}, {"member": "WBr5 + Zn(C2H5)2 → W(C2H5)Br4 + Zn(C2H5)Br", "note": "Its own record has doubts.", "ωB97M-V": -102.3, "PW6B95-D3(BJ)": -93.9, "PBE0-D3(BJ)": -94.2, "r²SCAN-D4": -86.4}], "agreement": {"margin": 4.0, "all methods": {"on_each_member's_sign": {"agree": 29, "disagree": 0, "too_close_to_tell": 9}, "on_each_pair's_order": {"agree": 600, "disagree": 24, "too_close_to_tell": 79}}, "PW6B95-D3(BJ) against ωB97M-V": {"on_each_member's_sign": {"agree": 31, "disagree": 0, "too_close_to_tell": 7}, "on_each_pair's_order": {"agree": 638, "disagree": 8, "too_close_to_tell": 57}, "mean_difference": 8.33, "mean_absolute_difference_as_percent_of_the_mean_size": 22.7, "mean_absolute_difference_in_changes_between_members_as_percent_of_their_mean_size": 14.0}, "PBE0-D3(BJ) against ωB97M-V": {"on_each_member's_sign": {"agree": 31, "disagree": 0, "too_close_to_tell": 7}, "on_each_pair's_order": {"agree": 635, "disagree": 6, "too_close_to_tell": 62}, "mean_difference": 6.16, "mean_absolute_difference_as_percent_of_the_mean_size": 17.8, "mean_absolute_difference_in_changes_between_members_as_percent_of_their_mean_size": 14.3}, "r²SCAN-D4 against ωB97M-V": {"on_each_member's_sign": {"agree": 30, "disagree": 0, "too_close_to_tell": 8}, "on_each_pair's_order": {"agree": 612, "disagree": 12, "too_close_to_tell": 79}, "mean_difference": 7.74, "mean_absolute_difference_as_percent_of_the_mean_size": 21.8, "mean_absolute_difference_in_changes_between_members_as_percent_of_their_mean_size": 17.7}}}, {"quantity": "the enthalpy of the fastest path's highest saddle over the free reactants at 298 K, in kJ/mol", "methods_and_checks": ["Single points in def2-TZVPD in PySCF, on ωB97X-D3(BJ) structures (or in a few cases ωB97X-V's) that the learned potential OrbMol-v2 proposed, with harmonic thermal terms. Each is one reaction of free molecules in the gas, which was listed by rule, and the pair may react faster in another way. Against measurements on small molecules, ωB97M-V missed three of our five marks. Its reaction enthalpies are off by 7 kJ/mol on average (8%) in 27 cases with no transition metal, which passed, and by 20 (24%) in 14 with one, which missed. Its 16 rates of abstraction are off threefold on average, which passed. Its 12 other rates are off twentyfold, and their changes between like cases by 106%, which missed. The worst are its only two of transition metals: Ti(NMe2)4 with NH3 is ten million times too slow, for no known reason, and Fe(CO)4 with H2, which changes spin, 20,000 times too fast. Its 20 activation energies are off by 7 kJ/mol (42%), which missed. In that order CCSD(T), which lacks that Ti case, is off by 6%, 16%, elevenfold, eightfold and 21%. Four more cases have no calculated rate. Nearly all the rates are of silanes and germanes, and none is of Mo, W, Ru, Rh or Ir, nor of an exchange between centres, a silylation, an addition to an oxo or a transfer of O."], "members": [{"member": "WBr5 + (CH3)2NNH2 → W(CH3N(CH3)NH)Br4 + HBr", "note": "Its own record has doubts.", "ωB97M-V": -34.9, "PW6B95-D3(BJ)": -28.5, "PBE0-D3(BJ)": -34.4, "r²SCAN-D4": -33.9}, {"member": "WBr5 + (CH3)3CNH2 → W((CH3)3CNH)Br4 + HBr", "note": "Its own record has doubts.", "ωB97M-V": 19.7, "PW6B95-D3(BJ)": 20.1, "PBE0-D3(BJ)": 13.8, "r²SCAN-D4": 16.2}, {"member": "WBr5 + Al(CH3)3 → W(CH3)Br4 + Al(CH3)2Br", "note": "Its own record has doubts.", "ωB97M-V": -34.7, "PW6B95-D3(BJ)": -41.5, "PBE0-D3(BJ)": -37.4, "r²SCAN-D4": -36.5}, {"member": "WBr5 + BCl3 → WBr4Cl + BBrCl2", "note": "Its own record has doubts.", "ωB97M-V": 14.7, "PW6B95-D3(BJ)": 11.5, "PBE0-D3(BJ)": 12.1, "r²SCAN-D4": 17.7}, {"member": "WBr5 + CH3CH(CH3)OH → W(CH3CH(CH3)O)Br4 + HBr", "note": "Its own record has doubts.", "ωB97M-V": -18.0, "PW6B95-D3(BJ)": -11.6, "PBE0-D3(BJ)": -16.6, "r²SCAN-D4": -23.6}, {"member": "WBr5 + CH3CH2OH → W(CH3CH2O)Br4 + HBr", "note": "Its own record has doubts.", "ωB97M-V": -12.0, "PW6B95-D3(BJ)": -5.9, "PBE0-D3(BJ)": -11.8, "r²SCAN-D4": -20.0}, {"member": "WBr5 + CH3OH → W(CH3O)Br4 + HBr", "note": "Its own record has doubts.", "ωB97M-V": -7.3, "PW6B95-D3(BJ)": -1.2, "PBE0-D3(BJ)": -6.5, "r²SCAN-D4": -15.6}, {"member": "WBr5 + GeH4 → WHBr4 + GeH3Br", "note": "Its own record has doubts.", "ωB97M-V": 58.6, "PW6B95-D3(BJ)": 54.7, "PBE0-D3(BJ)": 54.2, "r²SCAN-D4": 67.6}, {"member": "WBr5 + H2O2 → W(OOH)Br4 + HBr", "note": "Its own record has doubts.", "ωB97M-V": 15.8, "PW6B95-D3(BJ)": 18.4, "PBE0-D3(BJ)": 12.2, "r²SCAN-D4": -4.1}, {"member": "WBr5 + HCOOH → W(HCOO)Br4 + HBr", "note": "Its own record has doubts.", "ωB97M-V": 1.6, "PW6B95-D3(BJ)": 11.2, "PBE0-D3(BJ)": 13.4, "r²SCAN-D4": 6.7}, {"member": "WBr5 + HI → WBr4I + HBr", "note": "Its own record has doubts.", "ωB97M-V": 22.2, "PW6B95-D3(BJ)": 6.0, "PBE0-D3(BJ)": 0.5, "r²SCAN-D4": 5.3}, {"member": "WBr5 + HN(CH3)2 → W(N(CH3)2)Br4 + HBr", "note": "Its own record has doubts.", "ωB97M-V": 19.2, "PW6B95-D3(BJ)": 20.6, "PBE0-D3(BJ)": 15.6, "r²SCAN-D4": 14.3}, {"member": "WBr5 + N2H4 → W(NH2NH)Br4 + HBr", "note": "Its own record has doubts.", "ωB97M-V": -27.2, "PW6B95-D3(BJ)": -20.7, "PBE0-D3(BJ)": -29.3, "r²SCAN-D4": -33.1}, {"member": "WBr5 + PH3 → W(PH2)Br4 + HBr", "note": "Its own record has doubts.", "ωB97M-V": 64.3, "PW6B95-D3(BJ)": 58.8, "PBE0-D3(BJ)": 46.6, "r²SCAN-D4": 59.1}, {"member": "WBr5 + Si2H6 → W(SiH3)Br4 + SiH3Br", "note": "Its own record has doubts.", "ωB97M-V": 106.3, "PW6B95-D3(BJ)": 86.2, "PBE0-D3(BJ)": 99.5, "r²SCAN-D4": 118.2}, {"member": "WBr5 + Si2H6 → WHBr4 + SiH3SiH2Br", "note": "Its own record has doubts.", "ωB97M-V": 42.5, "PW6B95-D3(BJ)": 36.5, "PBE0-D3(BJ)": 35.7, "r²SCAN-D4": 51.8}, {"member": "WBr5 + SiCl4 → WBr4Cl + SiBrCl3", "note": "Its own record has doubts.", "ωB97M-V": 89.9, "PW6B95-D3(BJ)": 75.6, "PBE0-D3(BJ)": 77.2, "r²SCAN-D4": 87.4}, {"member": "WBr5 + SiH(CH3)3 → WHBr4 + SiBr(CH3)3", "note": "Its own record has doubts.", "ωB97M-V": 12.0, "PW6B95-D3(BJ)": 11.9, "PBE0-D3(BJ)": 9.3, "r²SCAN-D4": 24.6}, {"member": "WBr5 + SiH2Cl2 → W(SiHCl2)Br4 + HBr", "note": "Its own record has doubts.", "ωB97M-V": 108.3, "PW6B95-D3(BJ)": 98.4, "PBE0-D3(BJ)": 90.7, "r²SCAN-D4": 105.8}, {"member": "WBr5 + SiH2Cl2 → WBr4Cl + SiH2BrCl", "note": "Its own record has doubts.", "ωB97M-V": 63.9, "PW6B95-D3(BJ)": 52.4, "PBE0-D3(BJ)": 53.4, "r²SCAN-D4": 61.5}, {"member": "WBr5 + SiH2Cl2 → WHBr4 + SiHBrCl2", "note": "Its own record has doubts.", "ωB97M-V": 50.4, "PW6B95-D3(BJ)": 41.6, "PBE0-D3(BJ)": 39.6, "r²SCAN-D4": 52.4}, {"member": "WBr5 + SiH2I2 → WBr4I + SiH2BrI", "note": "Its own record has doubts.", "ωB97M-V": 58.5, "PW6B95-D3(BJ)": 38.5, "PBE0-D3(BJ)": 42.3, "r²SCAN-D4": 57.5}, {"member": "WBr5 + SiH3N(CH3)2 → W(N(CH3)2)Br4 + SiH3Br", "note": "Its own record has doubts.", "ωB97M-V": 1.1, "PW6B95-D3(BJ)": -2.5, "PBE0-D3(BJ)": 2.4, "r²SCAN-D4": 10.4}, {"member": "WBr5 + SiH4 → W(SiH3)Br4 + HBr", "note": "Its own record has doubts.", "ωB97M-V": 93.2, "PW6B95-D3(BJ)": 89.1, "PBE0-D3(BJ)": 81.3, "r²SCAN-D4": 95.9}, {"member": "WBr5 + SiHCl3 → W(SiCl3)Br4 + HBr", "note": "Its own record has doubts.", "ωB97M-V": 126.8, "PW6B95-D3(BJ)": 109.2, "PBE0-D3(BJ)": 102.3, "r²SCAN-D4": 109.6}, {"member": "WBr5 + TiCl4 → WBr4Cl + TiBrCl3", "note": "Its own record has doubts.", "ωB97M-V": -11.3, "PW6B95-D3(BJ)": -19.1, "PBE0-D3(BJ)": -11.3, "r²SCAN-D4": -2.2}, {"member": "WBr5 + Zn(C2H5)2 → W(C2H5)Br4 + Zn(C2H5)Br", "note": "Its own record has doubts.", "ωB97M-V": -30.3, "PW6B95-D3(BJ)": -38.6, "PBE0-D3(BJ)": -32.9, "r²SCAN-D4": -33.3}], "agreement": {"margin": 4.0, "all methods": {"on_each_member's_sign": {"agree": 21, "disagree": 1, "too_close_to_tell": 5}, "on_each_pair's_order": {"agree": 298, "disagree": 21, "too_close_to_tell": 32}}, "PW6B95-D3(BJ) against ωB97M-V": {"on_each_member's_sign": {"agree": 24, "disagree": 0, "too_close_to_tell": 3}, "on_each_pair's_order": {"agree": 318, "disagree": 6, "too_close_to_tell": 27}, "mean_difference": -4.53, "mean_absolute_difference_as_percent_of_the_mean_size": 18.6, "mean_absolute_difference_in_changes_between_members_as_percent_of_their_mean_size": 18.3}, "PBE0-D3(BJ) against ωB97M-V": {"on_each_member's_sign": {"agree": 24, "disagree": 0, "too_close_to_tell": 3}, "on_each_pair's_order": {"agree": 316, "disagree": 6, "too_close_to_tell": 29}, "mean_difference": -6.35, "mean_absolute_difference_as_percent_of_the_mean_size": 17.8, "mean_absolute_difference_in_changes_between_members_as_percent_of_their_mean_size": 16.7}, "r²SCAN-D4 against ωB97M-V": {"on_each_member's_sign": {"agree": 23, "disagree": 1, "too_close_to_tell": 3}, "on_each_pair's_order": {"agree": 310, "disagree": 10, "too_close_to_tell": 31}, "mean_difference": -1.24, "mean_absolute_difference_as_percent_of_the_mean_size": 16.0, "mean_absolute_difference_in_changes_between_members_as_percent_of_their_mean_size": 17.8}}}]}